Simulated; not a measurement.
{"formula": "Ag3InAl2Se6", "space_group": "I-4", "property": "band gap", "method": {"name": "HSE06, without phonons or spin–orbit coupling, but for the values that name the coupling", "program": "dft", "known_error": "In our tests on 80 compounds of Cu or Ag, HSE06 missed the measured gap by 0.35 eV on average, and was usually too narrow."}, "structure": {"cell": {"a": 6.024, "c": 33.53}, "sites": [["Ag", "2a", 0, 0, 0], ["Ag", "2c", 0, 0.5, 0.25], ["Ag", "4e", 0, 0, 0.3365], ["Ag", "4f", 0, 0.5, 0.5792], ["In", "4e", 0, 0, 0.166], ["Al", "2b", 0, 0, 0.5], ["Al", "2d", 0, 0.5, 0.75], ["Al", "4f", 0, 0.5, 0.0804], ["Se", "8g", 0.2134, 0.2517, 0.4601], ["Se", "8g", 0.2269, 0.2609, 0.12], ["Se", "8g", 0.2319, 0.2677, 0.7902]], "relaxed_in": "r²SCAN+rVV10", "starting_structure": "a guess, made by putting other elements into another crystal's structure, and relaxing or resizing it with learned potentials"}, "values": {"band_gap_eV": 1.81, "gap_type": "direct", "valence_top_at": "Γ", "conduction_bottom_at": "Γ", "least_direct_gap_eV": 1.81, "band_gap_with_spin_orbit_eV": 1.77}, "ground_state": {"method": "r²SCAN+rVV10", "program": "dft", "energy_above_hull_meV_per_atom": 1, "band_gap_eV": 1.24, "magnetic_order": "none"}, "notes_on_the_results": {"notes": ["The gap with spin–orbit coupling is HSE06's, less the 0.04 eV that the coupling takes from the gap in r²SCAN on this structure."]}, "run_times": {"this_property": ["HSE06 single point with band energies (24 atoms, 25 k-points, bands at 5 k-points): 80 s on 32 vCPUs (AMD EPYC).", "r²SCAN single point (24 atoms, 25 k-points): 26 s on 4 vCPUs (AMD EPYC).", "r²SCAN single point (24 atoms, 72 k-points): 22 s on 16 vCPUs (AMD EPYC).", "r²SCAN single point with band energies, 2 runs (24 atoms, 25 k-points): 26 s (bands at 13 k-points) and 31 s (bands at 32 k-points) on 16 vCPUs (AMD EPYC).", "r²SCAN+SOC single point with band energies (24 atoms, 25 k-points, with a search for the band edges over many further k-points): 2.4 min on 16 vCPUs (AMD EPYC).", "Together these used 1.7 vCPU-hours.", "Of these, the runs added for a study of the band edges with spin–orbit coupling (methods run: r²SCAN, r²SCAN+SOC) used 60 vCPU-minutes.", "A calculation may also rest on runs that weren't added for it."]}}